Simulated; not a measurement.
{"material": "amorphous Ge₂₁Si₉Se₄₅.₅Te₂₄.₅", "family": "chalcogenide glasses", "design": {"Ge": 21, "As": 0, "Sb": 0, "Si": 9, "Ga": 0, "chalcogens": {"Se": 65, "Te": 35}}, "nominal_atomic_percent": {"Ge": 21, "Si": 9, "Se": 45.5, "Te": 24.5}, "method": "One small cell of this glass, which a learned potential quenched from the melt. r²SCAN-D3 in the DFT code relaxed the atoms without spin, in a cell whose volume the potential had set, and HSE06 was run on the result. A gap lies between a cell's highest filled and lowest empty levels at Γ. The gap without tail states leaves about four orbitals per hundred atoms out of each band. The formation energy is from the elements' crystals, with no correction. The quench is many orders of magnitude faster than any real melt's, and the glass has no hydrogen or pores, so a deposited film may be denser or lighter. This composition may crystallise or unmix when it is really melted. In tests r²SCAN-D3 lowered the potential's resting cells by 20 to 75 meV/atom, so the potential's structures are approximate.", "check_against_measurements": "None of these values has been checked against measurements.", "atoms_in_the_cell": {"Ge": 17, "Se": 37, "Si": 7, "Te": 20}, "shows_crystalline_order": false, "formation_energy_ev_per_atom": -0.134, "r2scan_gap_ev": 0.83, "r2scan_gap_without_tail_states_ev": 1.334, "hse06_gap_ev": 1.239, "hse06_gap_without_tail_states_ev": 1.801, "relaxation": {"converged": true, "steps": 22, "energy_change_ev": -1.752, "largest_force_left_ev_per_angstrom": 0.048}, "structure_from_the_learned_potential": {"cubic_cell_side_angstrom": 13.908, "positions_angstrom": {"Ge": [[5.654, 6.576, 8.145], [7.25, 0.928, 6.037], [9.302, 5.804, 1.41], [11.835, 0.353, 0.961], [12.282, 11.857, 6.693], [3.738, 0.79, 5.097], [3.484, 7.745, 5.265], [7.129, 7.794, 12.619], [0.599, 7.879, 13.259], [6.925, 3.123, 3.484], [2.98, 6.993, 1.735], [6.366, 7.049, 2.84], [2.024, 12.989, 9.509], [1.35, 2.267, 7.459], [6.494, 1.11, 0.18], [3.079, 9.762, 8.478], [7.451, 5.148, 11.009]], "Se": [[8.786, 11.301, 9.568], [13.13, 7.801, 11.286], [1.764, 7.064, 3.758], [10.431, 0.438, 12.938], [5.046, 11.068, 8.447], [3.792, 9.145, 1.112], [4.015, 13.708, 10.693], [4.79, 5.474, 2.039], [10.262, 13.154, 2.356], [1.405, 10.723, 9.874], [6.622, 4.546, 8.863], [7.334, 8.223, 8.174], [11.444, 13.509, 9.103], [1.611, 3.77, 5.594], [7.957, 2.623, 1.276], [11.606, 4.677, 5.382], [7.953, 0.778, 8.313], [8.804, 2.121, 4.799], [4.006, 7.74, 9.637], [8.961, 6.96, 11.362], [11.957, 9.906, 8.224], [13.811, 4.037, 11.653], [9.883, 10.651, 13.343], [2.807, 2.621, 13.111], [2.048, 9.248, 6.444], [6.433, 9.88, 11.676], [1.651, 5.901, 0.094], [5.713, 5.895, 12.463], [13.708, 12.773, 0.858], [8.605, 3.226, 11.758], [4.7, 13.113, 3.621], [9.861, 12.262, 6.033], [0.566, 0.425, 10.845], [7.114, 12.704, 0.355], [5.226, 2.178, 6.325], [12.905, 2.284, 7.883], [4.464, 5.814, 6.261]], "Si": [[9.396, 12.744, 0.273], [13.16, 5.762, 10.318], [5.84, 9.248, 9.56], [12.486, 4.468, 7.453], [9.422, 12.971, 8.129], [2.559, 1.491, 11.132], [11.063, 11.322, 9.746]], "Te": [[11.963, 6.669, 2.312], [6.828, 12.524, 4.973], [2.795, 3.308, 9.413], [5.481, 9.033, 4.265], [11.933, 7.23, 5.054], [12.671, 2.725, 1.588], [11.769, 4.076, 13.272], [6.554, 1.704, 11.553], [13.026, 10.596, 4.358], [2.243, 2.309, 3.594], [2.489, 9.626, 12.87], [12.07, 11.094, 12.06], [0.507, 5.949, 8.115], [1.897, 13.603, 6.859], [8.231, 5.602, 3.963], [3.93, 0.97, 0.854], [0.384, 12.832, 3.375], [10.918, 5.284, 9.244], [13.027, 8.966, 1.212], [7.992, 8.325, 1.148]]}}, "structure_relaxed_by_dft": {"cubic_cell_side_angstrom": 13.908, "positions_angstrom": {"Ge": [[5.861, 6.522, 8.086], [7.112, 0.808, 6.073], [9.565, 5.962, 1.422], [11.875, 0.536, 0.969], [11.97, 12.571, 6.363], [3.666, 0.834, 4.771], [3.65, 7.723, 5.255], [7.218, 7.7, 12.699], [0.667, 7.876, 13.288], [7.01, 3.297, 3.816], [3.136, 7.079, 1.688], [6.518, 7.076, 2.908], [1.864, 12.38, 9.394], [1.359, 2.246, 7.247], [6.336, 1.353, 0.394], [3.001, 9.271, 8.648], [7.65, 5.104, 11.07]], "Se": [[8.891, 11.057, 9.751], [12.839, 7.538, 11.655], [1.97, 6.997, 3.771], [10.596, 0.664, 12.873], [4.824, 10.811, 8.648], [3.661, 9.267, 1.119], [3.765, 13.16, 10.826], [4.978, 5.558, 2.007], [10.201, 13.402, 2.301], [1.207, 9.694, 10.058], [6.867, 4.558, 8.857], [7.451, 8.275, 8.342], [10.734, 13.883, 9.089], [1.871, 3.823, 5.524], [7.909, 2.673, 1.517], [11.863, 4.888, 5.359], [7.1, 0.098, 8.34], [8.741, 2.339, 5.398], [4.234, 7.406, 9.769], [9.126, 6.959, 11.513], [12.378, 10.756, 8.061], [13.858, 3.905, 11.624], [9.935, 10.896, 13.266], [2.779, 2.244, 12.951], [2.13, 9.082, 6.479], [6.352, 9.768, 11.869], [1.735, 5.89, 0.181], [5.876, 5.736, 12.529], [13.802, 13.044, 0.821], [8.421, 2.949, 11.606], [4.671, 13.105, 3.422], [9.391, 11.88, 6.142], [0.346, 0.068, 10.579], [7.162, 13.005, 13.89], [5.088, 2.045, 6.201], [12.898, 2.317, 7.609], [4.577, 5.759, 6.274]], "Si": [[9.428, 13.034, 0.176], [13.164, 5.687, 10.375], [5.88, 9.136, 9.749], [12.627, 4.569, 7.48], [8.954, 12.74, 8.21], [2.367, 0.98, 11.051], [11.115, 11.691, 9.683]], "Te": [[12.226, 6.739, 2.299], [7.082, 12.582, 4.598], [2.704, 2.939, 9.421], [5.624, 9.074, 4.298], [12.053, 7.456, 5.016], [12.618, 2.993, 1.622], [11.797, 4.181, 13.253], [5.941, 2.31, 11.876], [13.114, 10.94, 4.511], [2.403, 2.529, 3.271], [2.56, 9.515, 12.569], [12.087, 11.287, 11.982], [0.606, 6.049, 8.257], [1.857, 13.731, 6.391], [8.482, 5.698, 3.97], [3.797, 0.671, 0.94], [0.346, 13.218, 3.347], [10.936, 5.264, 9.221], [13.168, 9.116, 1.233], [8.127, 8.368, 1.196]]}}, "run_times": ["a learned potential's quench at 0.5 K/ps in LAMMPS, 4 melts to a run, 4 runs (400 atoms): 3,956 to 8,664 s each on 4 vCPUs (AMD EPYC, Intel Xeon).", "a learned potential's quench of 6 small cells in LAMMPS (81 atoms): 229 s on 4 vCPUs (AMD EPYC).", "r²SCAN-D3 relaxation, 6 runs (79 to 82 atoms): 470 to 723 s each on 16 vCPUs (Intel Xeon).", "r²SCAN-D3 single point, 6 runs (79 to 82 atoms): 11 to 31 s each on 16 vCPUs (AMD EPYC, Intel Xeon).", "HSE06 single point, 6 runs (79 to 82 atoms): 32 to 91 s each on 16 vCPUs (AMD EPYC, Intel Xeon)."]}